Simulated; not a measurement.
{"material": "R-3c AlF₃(10-11) on R-3c NaNO₃(0001)", "family": "junctions of semiconductors and insulators", "design": {"substrate": "NaNO3", "film": "AlF3", "fit": 1}, "method": "One abrupt interface between two stoichiometric slabs in vacuum, at 0 K, with the film strained to the substrate. Indices are on the axes of each space group's standard setting. Each crystal was relaxed beforehand in r²SCAN+rVV10 in VASP. The learned potential PET-MAD ranked its faces and endings, and with D3 chose the arrangement, and but for magnetic metals and some other magnets set the film's thinning and inner displacements and each slab's far face, which DFT holds as they are. r²SCAN+rVV10 in our DFT code (PAW, 480 eV, dipole correction) relaxed up to 6 Å on each side of the interface, and the same atoms of each slab alone, for up to three pairs of endings. The values are those of the pair with the highest work of separation less the cost of its two cuts, which is the potential's less what the bare slabs gain in DFT. Band edges are those of the unstrained bulk crystals in HSE06, plus any spin–orbit shift from r²SCAN in VASP, lined up by the atoms' potentials in each slab's middle, and followed to the interface along any field there.", "check_against_measurements": {"summary": "The valence offsets were compared with published measurements on 103 pairs, whatever face was measured, and the conduction offsets on 40, many of them derived from measured gaps. They were 0.91 and 0.93 eV off (root mean square). Half of the valence offsets were within 0.38 eV, but 19 missed by over 1 eV, and the worst by 3.9 eV. Sorted afterwards, those with a face that is said to be made neutral by a partly filled plane, or with a warning of a field, did no better than predicting no change, and those with a gap of over 6 eV were about 1.2 eV off. The work and the dipole are unchecked. About a fifth of the library was added after this comparison: most of its magnets, ordered alloys and semimetals, every crystal of over 24 atoms, and those with Pr, Nd or a noble gas.", "properties": {"valence offset": {"bar": "missed, with a mean error in a change of 0.92 eV, against a bar of 0.35 and 1.76 for predicting no change", "least_change_taken_as_resolved": "0.95 eV"}, "conduction offset": {"bar": "missed, with a mean error in a change of 0.70 eV, against a bar of 0.35 and 1.42 for predicting no change", "least_change_taken_as_resolved": "0.95 eV"}}}, "known_limit": "Our DFT code often warns that a k-mesh, which is shifted off Γ, lacks the crystal's symmetry. For 107 bulk crystals with that warning, the HSE06 gaps were within 0.1 eV of VASP's. Its effect on the slabs is untested.", "warnings": ["Nothing tests how far the two crystals would react in time, or whether this interface could be grown. Other faces, endings or oxygen contents can give very different values."], "caution": "Some of these results are doubtful; see the notes after them.", "substrate": {"formula": "NaNO3", "space_group": "R-3c", "lattice_lengths_A": [5.034, 5.034, 15.959], "face": "(0001)", "cells_in_the_ending": 2, "outer_planes_before_relaxing": "NO₃, Na₂ at 1.3 Å, N₂O₆ at 2.7 Å", "on_the_relaxed_bare_face": "each element's outermost atom lies at a depth of 0.0 Å for O, 0.1 Å for N and 1.1 Å for Na", "hse06_gap_eV": 5.13, "r2scan_rvv10_gap_without_spin_orbit_coupling_eV": 3.61, "spin_orbit_coupling_included": false, "bare_ionisation_energy_eV": 8.17, "bare_electron_affinity_eV": 3.04}, "film": {"formula": "AlF3", "space_group": "R-3c", "lattice_lengths_A": [4.795, 4.795, 12.48], "face": "(10-11)", "cells_in_the_ending": 2, "outer_planes_before_relaxing": "F, F₂ at 0.4 Å, Al₂ at 1.0 Å, F₂ at 1.6 Å", "on_the_relaxed_bare_face": "each element's outermost atom lies at a depth of 0.0 Å for F and 1.5 Å for Al", "note": "The lattice lengths are the unstrained crystal's, and the bare levels the strained film's.", "hse06_gap_eV": 10.75, "r2scan_rvv10_gap_without_spin_orbit_coupling_eV": 9.22, "spin_orbit_coupling_included": false, "bare_ionisation_energy_eV": 14.04, "bare_electron_affinity_eV": 3.3}, "fit": "2 cells of AlF₃(10-11) on 2 of NaNO₃(0001), with [01-1-1] along [11-20], in 43.9 Å² and 150 atoms; the film is strained by +5.0% and −0.5% in the plane and −0.3% along its normal", "values": {"valence_offset_eV": -3.56, "conduction_offset_eV": 2.06, "work_of_separation_J_per_m2": 1.07, "shortest_distance_across_A": 2.05, "interface_dipole_eV": 2.32, "alignment": "straddling (type I), with the lower conduction edge in NaNO₃ and the higher valence edge in NaNO₃"}, "standard_errors": {}, "definitions": {"valence_offset_eV": "The film's valence edge less the substrate's.", "conduction_offset_eV": "The film's conduction edge less the substrate's.", "work_of_separation_J_per_m2": "The energy to part the interface into two relaxed slabs, with the film still strained.", "shortest_distance_across_A": "The shortest distance between an atom of the substrate and one of the film.", "interface_dipole_eV": "How far joining raises the film's levels against the substrate's, from where a common vacuum level puts them."}, "search": ["the learned potential PET-MAD, with D3's dispersion, relaxed 32 placings, and has a work of separation of 1.01 J/m² for this one", "NaNO₃(0001) is made neutral by a partly filled outer plane, and ends, before relaxing and in 2 cells of its face, in NO₃, Na₂ at 1.3 Å, N₂O₆ at 2.7 Å", "AlF₃(10-11) is made neutral by a partly filled outer plane, and ends, before relaxing and in 2 cells of its face, in F, F₂ at 0.4 Å, Al₂ at 1.0 Å, F₂ at 1.6 Å"], "other_endings": [], "bonding": "shortest distance across 2.05 Å (Al–O, the film's atom first); contacts within 1.17 times their covalent radii and 0.7 Å of both atoms' shortest: Al–O 6.8 per nm² at 2.05–2.17 Å, F–Na 9.1 per nm² at 2.17–2.42 Å", "structure": {"cell_A": [[-2.517, 4.36, 0.0], [-7.552, -4.36, 0.0], [0.0, 0.0, 53.76]], "symbols": "N O O O Na Na N O O O N O O O Na Na N O O O N O O O Na Na N O O O N O O O Na Na N O O O N O O O Na Na N O O O N O O O Na Na N O O O N O O O Na Na N O O O F F F Al Al F F F F F F Al Al F F F F F F Al Al F F F F F F Al Al F F F F F F Al Al F F F F F F Al Al F F F F F F Al Al F F F F F F Al Al F F F F F F Al Al F F F F F F Al Al F F F", "substrate_atoms": 70, "positions_from_the_learned_potential_A": [[-7.54, 1.29, 7.43], [-7.87, 0.08, 7.4], [-6.34, 1.61, 7.36], [-5.92, -2.2, 7.55], [-5.25, -0.16, 8.44], [-7.33, -4.16, 8.64], [-7.57, -1.44, 10.08], [-6.96, -0.35, 10.11], [-8.81, -1.46, 9.92], [-6.95, -2.51, 10.21], [-2.52, -1.42, 9.76], [-1.89, -0.34, 9.59], [-3.75, -1.39, 9.95], [-4.42, 1.85, 9.75], [-2.55, 1.4, 11.21], [-4.98, -2.84, 11.39], [-5.0, 0.01, 12.69], [-5.65, -1.06, 12.74], [-3.75, -0.01, 12.65], [-5.61, 1.1, 12.67], [-0.03, -0.01, 12.64], [-3.17, 3.27, 12.56], [-8.85, 0.0, 12.67], [-0.67, 1.07, 12.68], [-2.52, -1.45, 14.03], [-7.55, -1.45, 14.03], [-5.03, -2.91, 15.36], [-4.41, -1.82, 15.36], [-6.29, -2.91, 15.36], [-6.92, 0.36, 15.36], [-2.52, 1.45, 15.36], [-1.89, 2.54, 15.36], [-3.78, 1.45, 15.36], [-1.89, 0.36, 15.36], [-0.0, -0.0, 16.69], [-5.03, -0.0, 16.69], [-2.52, -1.45, 18.02], [-5.66, 1.82, 18.02], [-3.78, 2.91, 18.02], [-3.15, -0.36, 18.02], [-7.55, -1.45, 18.02], [-8.18, -2.54, 18.02], [-6.29, -1.45, 18.02], [-8.18, -0.36, 18.02], [-2.52, 1.45, 19.35], [-5.03, -2.91, 19.35], [-5.05, -0.02, 20.68], [-4.42, 1.06, 20.67], [-6.3, -0.01, 20.71], [-4.43, -1.1, 20.68], [-7.54, -4.34, 20.73], [-6.94, -3.24, 20.77], [-1.24, -0.01, 20.74], [-9.39, -1.04, 20.68], [-7.51, -1.38, 22.18], [-5.12, 2.81, 22.04], [-2.46, 1.43, 23.32], [-3.03, 0.31, 23.36], [-1.22, 1.5, 23.46], [-3.13, 2.47, 23.14], [-7.56, 1.42, 23.54], [-8.29, 0.4, 23.62], [-6.32, 1.29, 23.47], [-5.56, -1.8, 23.48], [-0.57, -0.29, 24.8], [-4.7, 0.05, 24.95], [-7.75, -1.26, 26.24], [-7.23, -0.1, 26.28], [-8.99, -1.36, 26.27], [-7.04, -2.26, 26.11], [-2.39, 3.09, 45.51], [-2.49, 0.57, 46.4], [-7.35, 0.86, 46.39], [-2.74, 1.49, 45.06], [-7.92, 1.08, 44.89], [-4.37, 1.9, 44.46], [-6.8, -2.36, 44.49], [-3.12, -0.2, 44.06], [-8.15, -0.33, 43.95], [-1.58, 1.62, 43.67], [-6.78, 1.87, 43.85], [-7.78, -1.81, 43.01], [-5.27, 2.71, 43.14], [-6.31, -0.95, 42.43], [-3.76, 3.42, 42.43], [-4.95, 1.2, 42.12], [-7.27, -3.24, 42.08], [-3.82, -1.09, 41.78], [-8.82, -1.2, 41.69], [-5.27, -0.25, 41.1], [-2.75, 4.06, 41.08], [-6.73, 0.58, 40.46], [-1.69, 0.58, 40.46], [-5.72, -1.73, 40.12], [-3.2, 2.63, 40.12], [-4.21, 0.33, 39.75], [-9.24, 0.33, 39.75], [-2.75, 1.23, 39.13], [-7.78, 1.23, 39.13], [-1.29, 2.12, 38.5], [-6.32, 2.12, 38.5], [-7.33, -0.18, 38.14], [-2.29, -0.18, 38.14], [-6.32, -2.49, 37.81], [-3.8, 1.87, 37.81], [-7.78, -1.61, 37.16], [-5.26, 2.75, 37.16], [-9.24, -0.72, 36.53], [-4.21, -0.72, 36.53], [-8.24, -3.03, 36.19], [-5.72, 1.33, 36.19], [-6.73, -0.97, 35.82], [-1.69, -0.97, 35.82], [-5.26, -0.08, 35.2], [-0.23, -0.08, 35.2], [-3.8, 0.81, 34.57], [-6.32, -3.55, 34.57], [-2.29, 2.87, 34.21], [-4.81, -1.49, 34.21], [-1.28, 0.57, 33.88], [-6.32, 0.57, 33.88], [-2.75, 1.45, 33.24], [-5.26, -2.91, 33.24], [-4.21, 2.34, 32.6], [-6.73, -2.02, 32.6], [-3.2, 0.02, 32.26], [-8.24, 0.02, 32.26], [-1.7, 2.06, 31.91], [-4.21, -2.3, 31.91], [-7.8, -1.42, 31.27], [-2.77, -1.42, 31.27], [-6.4, -0.5, 30.55], [-1.38, -0.52, 30.53], [-4.85, 1.5, 30.27], [-7.36, -2.86, 30.28], [-3.86, -0.82, 29.96], [-8.92, -0.83, 29.98], [-5.25, 0.08, 29.27], [-0.25, 0.07, 29.25], [-6.59, 1.05, 28.49], [-1.54, 1.09, 28.48], [-5.73, -1.37, 28.3], [-3.14, 3.0, 28.23], [-4.12, 0.61, 27.97], [-6.57, -3.73, 28.03], [-2.79, 1.53, 27.17], [-5.29, -2.79, 27.27], [-3.81, 2.08, 25.9], [-4.36, -1.92, 26.17], [-2.12, 0.28, 26.21]], "relaxed_positions_A": [[-7.54, 1.29, 7.43], [-7.87, 0.08, 7.4], [-6.34, 1.61, 7.36], [-5.92, -2.2, 7.55], [-5.25, -0.16, 8.44], [-7.33, -4.16, 8.64], [-7.57, -1.44, 10.08], [-6.96, -0.35, 10.11], [-8.81, -1.46, 9.92], [-6.95, -2.51, 10.21], [-2.52, -1.42, 9.76], [-1.89, -0.34, 9.59], [-3.75, -1.39, 9.95], [-4.42, 1.85, 9.75], [-2.55, 1.4, 11.21], [-4.98, -2.84, 11.39], [-5.0, 0.01, 12.69], [-5.65, -1.06, 12.74], [-3.75, -0.01, 12.65], [-5.61, 1.1, 12.67], [-0.03, -0.01, 12.64], [-3.17, 3.27, 12.56], [-8.85, 0.0, 12.67], [-0.67, 1.07, 12.68], [-2.52, -1.45, 14.03], [-7.55, -1.45, 14.03], [-5.03, -2.91, 15.36], [-4.41, -1.82, 15.36], [-6.29, -2.91, 15.36], [-6.92, 0.36, 15.36], [-2.52, 1.45, 15.36], [-1.89, 2.54, 15.36], [-3.78, 1.45, 15.36], [-1.89, 0.36, 15.36], [0.0, 0.0, 16.69], [-5.03, 0.0, 16.69], [-2.52, -1.45, 18.02], [-5.66, 1.82, 18.02], [-3.78, 2.91, 18.02], [-3.15, -0.36, 18.02], [-7.55, -1.45, 18.02], [-8.18, -2.54, 18.02], [-6.29, -1.45, 18.02], [-8.18, -0.36, 18.02], [-2.52, 1.45, 19.35], [-5.03, -2.91, 19.35], [-5.05, -0.01, 20.69], [-4.41, 1.06, 20.67], [-6.3, 0.01, 20.72], [-4.44, -1.11, 20.69], [-7.53, -4.35, 20.74], [-6.93, -3.25, 20.79], [-1.24, -0.01, 20.75], [-9.4, -1.05, 20.69], [-7.52, -1.38, 22.15], [-5.12, 2.82, 22.01], [-2.46, 1.44, 23.32], [-3.02, 0.31, 23.36], [-1.23, 1.52, 23.49], [-3.14, 2.46, 23.14], [-7.58, 1.42, 23.54], [-8.3, 0.4, 23.65], [-6.33, 1.3, 23.47], [-5.57, -1.8, 23.49], [-0.57, -0.29, 24.78], [-4.75, 0.06, 24.91], [-7.75, -1.26, 26.24], [-7.22, -0.11, 26.27], [-8.99, -1.35, 26.29], [-7.04, -2.27, 26.13], [-2.39, 3.1, 45.49], [-2.48, 0.57, 46.38], [-7.35, 0.86, 46.37], [-2.74, 1.5, 45.05], [-7.92, 1.09, 44.87], [-4.37, 1.91, 44.44], [-6.79, -2.35, 44.48], [-3.11, -0.2, 44.05], [-8.15, -0.32, 43.93], [-1.57, 1.63, 43.65], [-6.78, 1.88, 43.84], [-7.78, -1.8, 42.99], [-5.27, 2.72, 43.13], [-6.3, -0.94, 42.41], [-3.75, 3.43, 42.42], [-4.95, 1.21, 42.1], [-7.27, -3.24, 42.06], [-3.82, -1.08, 41.77], [-8.82, -1.19, 41.67], [-5.26, -0.24, 41.09], [-2.74, 4.07, 41.06], [-6.72, 0.59, 40.44], [-1.69, 0.59, 40.44], [-5.72, -1.72, 40.1], [-3.2, 2.64, 40.1], [-4.21, 0.34, 39.74], [-9.24, 0.34, 39.74], [-2.74, 1.23, 39.11], [-7.78, 1.23, 39.11], [-1.28, 2.13, 38.48], [-6.32, 2.13, 38.48], [-7.33, -0.18, 38.12], [-2.29, -0.18, 38.12], [-6.31, -2.48, 37.79], [-3.8, 1.88, 37.79], [-7.78, -1.6, 37.15], [-5.26, 2.76, 37.15], [-9.24, -0.71, 36.51], [-4.21, -0.71, 36.51], [-8.23, -3.02, 36.17], [-5.72, 1.34, 36.17], [-6.72, -0.97, 35.81], [-1.69, -0.97, 35.81], [-5.26, -0.07, 35.18], [-0.23, -0.07, 35.18], [-3.8, 0.82, 34.55], [-6.32, -3.54, 34.55], [-2.29, 2.88, 34.2], [-4.81, -1.48, 34.2], [-1.28, 0.58, 33.86], [-6.31, 0.58, 33.86], [-2.74, 1.46, 33.22], [-5.26, -2.9, 33.22], [-4.21, 2.34, 32.58], [-6.72, -2.02, 32.58], [-3.2, 0.03, 32.24], [-8.23, 0.03, 32.24], [-1.7, 2.07, 31.9], [-4.2, -2.29, 31.91], [-7.8, -1.41, 31.25], [-2.76, -1.41, 31.25], [-6.41, -0.5, 30.53], [-1.37, -0.51, 30.53], [-4.85, 1.51, 30.27], [-7.37, -2.86, 30.27], [-3.87, -0.81, 29.97], [-8.91, -0.82, 29.97], [-5.25, 0.09, 29.25], [-0.25, 0.07, 29.24], [-6.58, 1.05, 28.46], [-1.52, 1.1, 28.48], [-5.72, -1.36, 28.28], [-3.14, 3.0, 28.22], [-4.11, 0.63, 27.97], [-6.56, -3.73, 28.03], [-2.77, 1.54, 27.16], [-5.29, -2.77, 27.26], [-3.8, 2.06, 25.89], [-4.36, -1.9, 26.16], [-2.08, 0.3, 26.22]], "largest_force_eV_per_A": 0.195}, "notes_on_the_results": {"warnings": ["NaNO₃'s bare levels, and so the dipole, are those of its partly filled plane, and may be far from a real surface's. So may the line-up, where the crystals hardly bond.", "AlF₃'s bare levels, and so the dipole, are those of its partly filled plane, and may be far from a real surface's. So may the line-up, where the crystals hardly bond.", "The joined cell has rearranged, moving an atom of F in AlF₃ by 2.7 Å, and another search could end elsewhere.", "Alone, the slab of AlF₃ has rearranged, moving an atom of F by 1.9 Å. Its bare levels are that slab's, and the work is measured against it."]}, "run_times": ["structure search with the learned potential PET-MAD and D3 (150 atoms): 1,204 s on 16 vCPUs (AMD EPYC).", "r²SCAN+rVV10 potentials and edges of a bulk crystal in our DFT code, 2 runs (8 to 10 atoms): 6 to 9 s each on 16 vCPUs (AMD EPYC).", "HSE06 band edges of a bulk crystal in our DFT code, 2 runs (8 to 10 atoms): 7 to 10 s each on 16 vCPUs (AMD EPYC, Intel Xeon).", "r²SCAN+rVV10 relaxation of a slab in our DFT code, 3 runs (70 to 150 atoms): 55 to 576 s each on 16 vCPUs (Intel Xeon).", "r²SCAN+rVV10 single point of a slab in our DFT code, 3 runs (70 to 150 atoms): 35 to 270 s each on 16 vCPUs (Intel Xeon)."]}